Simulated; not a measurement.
{"formula": "GeTe2", "space_group": "Fdd2", "property": "effective masses", "method": {"name": "r²SCAN+rVV10 without spin–orbit coupling or phonons, as the bare bands' conductivity masses, averaged over each edge's carriers at 300 K", "program": "The DFT code and BoltzTraP2 26.3.1", "known_error": "In our tests against HSE06 with spin–orbit coupling, r²SCAN's mean masses were 8% off for the electrons of 12 semiconductors and 13% off for the holes of nine, which were mostly too light."}, "notes": ["A carrier's mass is the harmonic mean over directions.", "The distance to the next band is the least at one k-point, among the states within 0.1 eV of the edge.", "Spin–orbit coupling on its heavy atoms can change the masses markedly.", "Coordinates of k are in the reciprocal axes of the conventional cell.", "The remaining notes are on the crystal's structure and ground state.", "Without spin–orbit coupling, a narrow gap in r²SCAN+rVV10 of a compound of Sb, Te, Hg or Tl can be too wide as well as too narrow.", "With spin–orbit coupling a gap in r²SCAN+rVV10 is usually too narrow, so it needn't be nearer the real one than the gap without."], "caution": "Some of these results are doubtful; see the notes after them.", "structure": {"cell": {"a": 13.406, "b": 25.673, "c": 7.635}, "sites": [["Ge", "8a", 0, 0, 0], ["Ge", "16b", 0.129, 0.1108, 0.2641], ["Te", "16b", 0.0499, 0.426, 0.2836], ["Te", "16b", 0.0563, 0.3713, 0.8322], ["Te", "16b", 0.0809, 0.2678, 0.4065]], "relaxed_in": "r²SCAN+rVV10", "starting_structure": "a guess, made by putting other elements into another crystal's structure, and relaxing or resizing it with learned potentials"}, "values": {"electron_mass_mₑ": 0.94, "electron_masses_by_direction_mₑ": {"along a": 0.68, "along b": 0.92, "along c": 1.6}, "electron_density_of_states_mass_mₑ": 1.5, "effective_density_of_conduction_states_at_300_K_per_cm3": 4.4e+19, "conduction_bottom_at": "near k = (0, 0, 0.11)", "distance_to_the_next_conduction_band_eV": 0.4, "hole_mass_mₑ": 2.6, "hole_masses_by_direction_mₑ": {"along c": 2.4, "along a": 2.6, "along b": 3.1}, "hole_density_of_states_mass_mₑ": 3.9, "effective_density_of_valence_states_at_300_K_per_cm3": 1.9e+20, "valence_top_at": "near k = (1, 1, 0.17)", "distance_to_the_next_valence_band_eV": 0.0}, "ground_state": {"method": "r²SCAN+rVV10", "program": "dft", "energy_above_hull_meV_per_atom": 40, "magnetic_order": "none"}, "notes_on_the_results": {"notes": ["HSE06 puts the conduction bottom at Γ, so the electrons' masses may differ from these.", "HSE06 puts the valence top at Γ, so the holes' masses may differ from these.", "With spin–orbit coupling the valence top is at Γ, so the holes' masses may differ from these.", "The remaining notes are on the crystal's structure and ground state.", "Another structure of this formula, one built by analogy with a form of GeSe₂, in space group I-42d, lies 15 meV per atom below the crystal.", "The ground state's band edges weren't searched for again with spin–orbit coupling, so its gap with that may be too wide."]}, "run_times": {"this_property": ["r²SCAN+rVV10 single point with band energies, 7 runs (18 atoms, 48 k-points): from 15 s (bands at 2 k-points) to 3.0 min (bands at 320 k-points) on 16 vCPUs (AMD EPYC), summing to 11 min.", "BoltzTraP2, band interpolation and Boltzmann transport (18 atoms, 9 bands, 493 irreducible k-points): 10 s on 4 vCPUs (AMD EPYC).", "Together these used 2.9 vCPU-hours."]}}